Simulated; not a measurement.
{"formula": "La6ScSe8", "space_group": "Fm-3m", "property": "plasma frequency and Fermi velocity", "method": {"name": "r²SCAN+rVV10", "program": "The DFT code and BoltzTraP2 26.3.1", "known_error": "In our tests on 28 metals, its plasma frequencies missed the measured ones by 13% in the median and were mostly too high, most of all in the magnets Fe and FeSn, at 1.7 and 2.6 times the measured."}, "notes": ["BoltzTraP2 interpolated the bands from 897 irreducible k-points. The sums over the Fermi surface are at 300 K, without spin–orbit coupling. The plasma frequency is Drude's, unscreened. All electrons are taken to have one mean free path λ, which isn't calculated. Correlations that make electrons heavier are left out."], "structure": {"cell": {"a": 12.044}, "sites": [["La", "24d", 0, 0.25, 0.25], ["Sc", "4a", 0, 0, 0], ["Se", "8c", 0.25, 0.25, 0.25], ["Se", "24e", 0.2333, 0, 0]], "relaxed_in": "r²SCAN+rVV10", "starting_structure": "a guess, made by putting other elements into a known structure and scaling its cell"}, "values": {"plasma_frequency_eV": 3.13, "rms_fermi_velocity_1e5_m_per_s": 4.77, "resistivity_times_mean_free_path_1e-16_ohm_m2": 26.4}, "ground_state": {"method": "r²SCAN+rVV10", "program": "dft", "energy_above_hull_meV_per_atom": 30, "magnetic_order": "none"}, "notes_on_the_results": {"notes": ["On their own k-mesh, these sums have 0.48 states per eV and atom at the Fermi level."]}, "run_times": {"this_property": ["r²SCAN+rVV10 single point with band energies, 11 runs (15 atoms, 5×5×5 k-mesh): from 7 s (bands at 16 k-points) to 3.2 min (bands at 897 k-points) on 16 vCPUs, summing to 7.6 min.", "BoltzTraP2, band interpolation and Boltzmann transport, 6 runs (15 atoms): from 4 s (7 bands, 16 irreducible k-points) to 15 s (7 bands, 897 irreducible k-points) on 4 vCPUs (Intel Xeon), summing to 38 s.", "Together these used 2.1 vCPU-hours."]}}